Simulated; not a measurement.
{"material": "Fm-3m AgBr(111) on P-3m1 Pd₃P₂S₈(0001)", "family": "junctions of semiconductors and insulators", "design": {"substrate": "Pd3P2S8", "film": "AgBr", "fit": 1}, "method": "One abrupt interface between two stoichiometric slabs in vacuum, at 0 K, with the film strained to the substrate. Indices are on the axes of each space group's standard setting. Each crystal was relaxed beforehand in r²SCAN+rVV10 in VASP. The learned potential PET-MAD ranked its faces and endings, and with D3 chose the arrangement, and but for magnetic metals and some other magnets set the film's thinning and inner displacements and each slab's far face, which DFT holds as they are. r²SCAN+rVV10 in our DFT code (PAW, 480 eV, dipole correction) relaxed up to 6 Å on each side of the interface, and the same atoms of each slab alone, for up to three pairs of endings. The values are those of the pair with the highest work of separation less the cost of its two cuts, which is the potential's less what the bare slabs gain in DFT. Band edges are those of the unstrained bulk crystals in HSE06, plus any spin–orbit shift from r²SCAN in VASP, lined up by the atoms' potentials in each slab's middle, and followed to the interface along any field there.", "check_against_measurements": {"summary": "The valence offsets were compared with published measurements on 103 pairs, whatever face was measured, and the conduction offsets on 40, many of them derived from measured gaps. They were 0.91 and 0.93 eV off (root mean square). Half of the valence offsets were within 0.38 eV, but 19 missed by over 1 eV, and the worst by 3.9 eV. Sorted afterwards, those with a face that is said to be made neutral by a partly filled plane, or with a warning of a field, did no better than predicting no change, and those with a gap of over 6 eV were about 1.2 eV off. The work and the dipole are unchecked. About a fifth of the library was added after this comparison: most of its magnets, ordered alloys and semimetals, every crystal of over 24 atoms, and those with Pr, Nd or a noble gas.", "properties": {"valence offset": {"bar": "missed, with a mean error in a change of 0.92 eV, against a bar of 0.35 and 1.76 for predicting no change", "least_change_taken_as_resolved": "0.95 eV"}, "conduction offset": {"bar": "missed, with a mean error in a change of 0.70 eV, against a bar of 0.35 and 1.42 for predicting no change", "least_change_taken_as_resolved": "0.95 eV"}}}, "known_limit": "Our DFT code often warns that a k-mesh, which is shifted off Γ, lacks the crystal's symmetry. For 107 bulk crystals with that warning, the HSE06 gaps were within 0.1 eV of VASP's. Its effect on the slabs is untested.", "warnings": ["Nothing tests how far the two crystals would react in time, or whether this interface could be grown. Other faces, endings or oxygen contents can give very different values."], "caution": "Some of these results are doubtful; see the notes after them.", "substrate": {"formula": "Pd3P2S8", "space_group": "P-3m1", "lattice_lengths_A": [6.863, 6.863, 7.261], "face": "(0001)", "cells_in_the_ending": 1, "outer_planes_before_relaxing": "S, P at 1.9 Å, S₃ at 3.0 Å", "on_the_relaxed_bare_face": "each element's outermost atom lies at a depth of 0.0 Å for S, 1.9 Å for P and 4.3 Å for Pd", "hse06_gap_eV": 2.52, "r2scan_rvv10_gap_without_spin_orbit_coupling_eV": 1.69, "spin_orbit_coupling_included": true, "bare_ionisation_energy_eV": 7.01, "bare_electron_affinity_eV": 4.49}, "film": {"formula": "AgBr", "space_group": "Fm-3m", "lattice_lengths_A": [5.74, 5.74, 5.74], "face": "(111)", "cells_in_the_ending": 2, "outer_planes_before_relaxing": "Br, Ag₂ at 1.7 Å", "on_the_relaxed_bare_face": "each element's outermost atom lies at a depth of 0.0 Å for Br and 1.3 Å for Ag", "note": "The lattice lengths are the unstrained crystal's, and the bare levels the strained film's.", "hse06_gap_eV": 1.94, "r2scan_rvv10_gap_without_spin_orbit_coupling_eV": 1.24, "spin_orbit_coupling_included": true, "bare_ionisation_energy_eV": 6.29, "bare_electron_affinity_eV": 4.35}, "fit": "6 cells of AgBr(111) on 2 of Pd₃P₂S₈(0001), with [11-2] along [11-20], in 81.6 Å² and 162 atoms; the film is strained by −2.4% and −2.4% in the plane and +3.8% along its normal", "values": {"valence_offset_eV": 1.1, "conduction_offset_eV": 0.52, "work_of_separation_J_per_m2": 0.53, "shortest_distance_across_A": 2.62, "interface_dipole_eV": 0.38, "alignment": "staggered (type II), with the lower conduction edge in Pd₃P₂S₈ and the higher valence edge in AgBr"}, "standard_errors": {}, "definitions": {"valence_offset_eV": "The film's valence edge less the substrate's.", "conduction_offset_eV": "The film's conduction edge less the substrate's.", "work_of_separation_J_per_m2": "The energy to part the interface into two relaxed slabs, with the film still strained.", "shortest_distance_across_A": "The shortest distance between an atom of the substrate and one of the film.", "interface_dipole_eV": "How far joining raises the film's levels against the substrate's, from where a common vacuum level puts them."}, "search": ["the learned potential PET-MAD, with D3's dispersion, relaxed 32 placings of 2 pairs of endings, and has a work of separation of 0.59 J/m² for this one", "Pd₃P₂S₈ ends, before relaxing and in one cell of its face, in S, P at 1.9 Å, S₃ at 3.0 Å", "AgBr(111) is made neutral by a partly filled outer plane, and ends, before relaxing and in 2 cells of its face, in Br, Ag₂ at 1.7 Å"], "other_endings": ["in the same DFT with AgBr ending in Ag, Br₂ at 1.7 Å, which ranks 0.35 J/m² behind: valence offset +1.39 eV, conduction offset +0.81 eV, dipole +0.73 eV and work of separation 0.15 J/m², with a bare ionisation energy of 6.35 eV for AgBr and Ag–S nearest across (its joined cell's furthest atom, of Ag, moved 1.50 Å; less sure, for a rearranged joined cell and a rearranged bare slab)"], "bonding": "shortest distance across 2.62 Å (Ag–S, the film's atom first); contacts within 1.17 times their covalent radii and 0.7 Å of both atoms' shortest: Ag–S 7.4 per nm² at 2.62–2.75 Å", "structure": {"cell_A": [[6.863, 0.0, 0.0], [0.0, 11.887, 0.0], [0.0, 0.0, 60.48]], "symbols": "S P S S S Pd Pd Pd S S S P S S P S S S Pd Pd Pd S S S P S S P S S S Pd Pd Pd S S S P S S P S S S Pd Pd Pd S S S P S S P S S S Pd Pd Pd S S S P S S P S S S Pd Pd Pd S S S P S Br Ag Ag Br Br Ag Ag Br Br Ag Ag Br Br Ag Ag Br Br Ag Ag Br Br Ag Ag Br Br Ag Ag Br Br Ag Ag Br Br Ag Ag Br Br Ag Ag Br Br Ag Ag Br Br Ag Ag Br Br Ag Ag Br Br Ag Ag Br Br Ag Ag Br Br Ag Ag Br Br Ag Ag Br Br Ag Ag Br Br Ag Ag Br Br Ag Ag Br Br Ag Ag Br", "substrate_atoms": 78, "positions_from_the_learned_potential_A": [[3.43, 1.98, 6.94], [3.43, 1.99, 8.84], [3.43, 3.82, 9.91], [1.84, 1.07, 9.91], [5.02, 1.07, 9.91], [5.15, 2.98, 11.27], [1.71, 2.98, 11.26], [6.86, 5.94, 11.26], [0.0, 2.13, 12.61], [1.58, 4.88, 12.61], [5.28, 4.88, 12.62], [-0.0, 3.96, 13.68], [3.43, 1.98, 14.2], [-0.0, 3.96, 15.58], [3.43, 1.98, 16.11], [3.43, 3.81, 17.16], [1.85, 1.07, 17.16], [5.02, 1.07, 17.16], [5.15, 2.97, 18.52], [1.72, 2.97, 18.52], [-0.0, 5.94, 18.52], [-0.0, 2.13, 19.88], [1.59, 4.88, 19.88], [5.28, 4.88, 19.88], [-0.0, 3.96, 20.94], [3.43, 1.98, 21.46], [-0.0, 3.96, 22.84], [3.43, 1.98, 23.37], [3.43, 3.81, 24.43], [1.85, 1.07, 24.45], [5.02, 1.07, 24.45], [5.13, 2.97, 25.79], [1.73, 2.97, 25.79], [6.86, 5.97, 25.79], [6.86, 2.12, 27.14], [1.6, 4.9, 27.15], [5.25, 4.89, 27.15], [6.86, 3.97, 28.12], [0.02, 4.01, 30.1], [6.86, 7.92, 6.94], [0.0, 7.93, 8.84], [0.0, 9.76, 9.91], [5.27, 7.01, 9.91], [1.59, 7.01, 9.91], [1.72, 8.92, 11.27], [5.14, 8.92, 11.26], [3.43, 0.0, 11.26], [3.43, 8.07, 12.61], [5.02, 10.82, 12.61], [1.84, 10.82, 12.62], [3.43, 9.91, 13.68], [-0.0, 7.92, 14.2], [3.43, 9.91, 15.58], [-0.0, 7.92, 16.11], [6.86, 9.76, 17.16], [5.28, 7.01, 17.16], [1.59, 7.01, 17.16], [1.72, 8.92, 18.52], [5.15, 8.92, 18.52], [3.43, 0.0, 18.52], [3.43, 8.07, 19.88], [5.02, 10.82, 19.88], [1.85, 10.82, 19.88], [3.43, 9.91, 20.94], [-0.0, 7.92, 21.46], [3.43, 9.91, 22.84], [-0.0, 7.92, 23.37], [0.0, 9.75, 24.44], [5.28, 7.0, 24.43], [1.58, 7.0, 24.44], [1.7, 8.89, 25.8], [5.16, 8.9, 25.79], [3.43, 0.01, 25.8], [3.44, 8.03, 27.14], [5.04, 10.82, 27.14], [1.83, 10.82, 27.15], [3.44, 9.88, 28.11], [3.41, 9.83, 30.09], [6.14, 10.02, 53.54], [1.16, 9.99, 51.81], [5.05, 8.03, 51.99], [3.45, 10.0, 50.51], [0.11, 8.02, 49.89], [5.66, 9.99, 48.44], [2.51, 8.01, 48.46], [1.22, 9.99, 46.7], [4.65, 8.01, 46.7], [3.51, 9.99, 44.98], [0.08, 8.01, 44.98], [5.8, 9.99, 43.26], [2.36, 8.01, 43.26], [1.22, 9.99, 41.55], [4.65, 8.01, 41.55], [3.51, 9.99, 39.83], [0.08, 8.01, 39.83], [5.8, 9.99, 38.11], [2.36, 8.01, 38.11], [1.22, 9.99, 36.39], [4.65, 8.01, 36.39], [3.45, 9.95, 34.62], [0.08, 7.92, 34.62], [5.79, 9.94, 33.12], [2.33, 7.94, 32.87], [0.99, 6.3, 31.06], [5.14, 8.17, 31.04], [0.04, 7.78, 29.0], [6.14, 2.09, 53.54], [1.16, 2.06, 51.81], [5.05, 0.11, 51.99], [3.45, 2.08, 50.51], [0.11, 0.09, 49.89], [5.66, 2.07, 48.44], [2.51, 0.08, 48.46], [1.22, 2.07, 46.7], [4.65, 0.09, 46.7], [3.51, 2.07, 44.98], [0.08, 0.09, 44.98], [5.8, 2.07, 43.26], [2.36, 0.09, 43.26], [1.22, 2.07, 41.55], [4.65, 0.09, 41.55], [3.51, 2.07, 39.83], [0.08, 0.09, 39.83], [5.8, 2.07, 38.11], [2.36, 0.09, 38.11], [1.22, 2.07, 36.39], [4.65, 0.09, 36.39], [3.45, 2.16, 34.63], [0.11, 0.07, 34.6], [5.84, 2.15, 33.16], [2.46, 0.13, 33.01], [0.91, 9.61, 30.96], [4.25, 0.35, 30.91], [6.78, 0.04, 30.06], [6.14, 6.06, 53.54], [1.16, 6.03, 51.81], [5.05, 4.07, 51.99], [3.45, 6.04, 50.51], [0.11, 4.06, 49.89], [5.66, 6.03, 48.44], [2.51, 4.05, 48.46], [1.22, 6.03, 46.7], [4.65, 4.05, 46.7], [3.51, 6.03, 44.98], [0.08, 4.05, 44.98], [5.8, 6.03, 43.26], [2.36, 4.05, 43.26], [1.22, 6.03, 41.55], [4.65, 4.05, 41.55], [3.51, 6.03, 39.83], [0.08, 4.05, 39.83], [5.8, 6.03, 38.11], [2.36, 4.05, 38.11], [1.22, 6.03, 36.39], [4.65, 4.05, 36.39], [3.49, 5.98, 34.59], [0.17, 4.17, 34.56], [5.67, 6.06, 32.85], [2.41, 4.12, 32.73], [1.58, 1.97, 30.97], [4.52, 3.28, 31.02], [3.41, 2.11, 28.89]], "relaxed_positions_A": [[3.43, 1.98, 6.94], [3.43, 1.99, 8.84], [3.43, 3.82, 9.91], [1.84, 1.07, 9.91], [5.02, 1.07, 9.91], [5.15, 2.98, 11.27], [1.71, 2.98, 11.26], [6.86, 5.94, 11.26], [0.0, 2.13, 12.61], [1.58, 4.88, 12.61], [5.28, 4.88, 12.62], [0.0, 3.96, 13.68], [3.43, 1.98, 14.2], [0.0, 3.96, 15.58], [3.43, 1.98, 16.11], [3.43, 3.81, 17.16], [1.85, 1.07, 17.16], [5.02, 1.07, 17.16], [5.15, 2.97, 18.52], [1.72, 2.97, 18.52], [0.0, 5.94, 18.52], [0.0, 2.13, 19.88], [1.59, 4.88, 19.88], [5.28, 4.88, 19.88], [0.0, 3.96, 20.94], [3.43, 1.98, 21.46], [0.0, 3.96, 22.84], [3.43, 1.98, 23.37], [3.43, 3.82, 24.42], [1.85, 1.07, 24.44], [5.02, 1.07, 24.43], [5.13, 2.98, 25.79], [1.72, 2.98, 25.79], [6.86, 5.96, 25.79], [6.86, 2.13, 27.13], [1.59, 4.89, 27.16], [5.26, 4.89, 27.14], [6.85, 3.97, 28.15], [-0.03, 4.0, 30.1], [6.86, 7.92, 6.94], [0.0, 7.93, 8.84], [0.0, 9.76, 9.91], [5.27, 7.01, 9.91], [1.59, 7.01, 9.91], [1.72, 8.92, 11.27], [5.14, 8.92, 11.26], [3.43, 0.0, 11.26], [3.43, 8.07, 12.61], [5.02, 10.82, 12.61], [1.84, 10.82, 12.62], [3.43, 9.91, 13.68], [0.0, 7.92, 14.2], [3.43, 9.91, 15.58], [0.0, 7.92, 16.11], [6.86, 9.76, 17.16], [5.28, 7.01, 17.16], [1.59, 7.01, 17.16], [1.72, 8.92, 18.52], [5.15, 8.92, 18.52], [3.43, 0.0, 18.52], [3.43, 8.07, 19.88], [5.02, 10.82, 19.88], [1.85, 10.82, 19.88], [3.43, 9.91, 20.94], [0.0, 7.92, 21.46], [3.43, 9.91, 22.84], [0.0, 7.92, 23.37], [0.01, 9.75, 24.44], [5.28, 7.0, 24.42], [1.59, 7.0, 24.43], [1.71, 8.9, 25.8], [5.16, 8.9, 25.79], [3.44, -0.0, 25.79], [3.44, 8.05, 27.15], [5.04, 10.81, 27.14], [1.85, 10.82, 27.16], [3.44, 9.89, 28.16], [3.44, 9.86, 30.11], [6.13, 10.01, 53.5], [1.15, 9.98, 51.77], [5.05, 8.03, 51.95], [3.45, 10.0, 50.47], [0.1, 8.01, 49.85], [5.65, 9.99, 48.4], [2.5, 8.0, 48.42], [1.22, 9.99, 46.67], [4.65, 8.01, 46.67], [3.5, 9.99, 44.95], [0.07, 8.01, 44.95], [5.79, 9.99, 43.23], [2.36, 8.01, 43.23], [1.22, 9.99, 41.51], [4.65, 8.01, 41.51], [3.5, 9.99, 39.79], [0.07, 8.01, 39.79], [5.79, 9.99, 38.07], [2.36, 8.01, 38.07], [1.22, 9.99, 36.35], [4.65, 8.01, 36.35], [3.45, 9.96, 34.65], [0.07, 7.94, 34.61], [5.77, 9.97, 33.09], [2.33, 7.97, 32.85], [1.05, 6.24, 31.14], [5.15, 8.14, 31.08], [0.09, 7.78, 29.06], [6.13, 2.09, 53.5], [1.15, 2.06, 51.77], [5.05, 0.1, 51.95], [3.45, 2.07, 50.47], [0.1, 0.09, 49.85], [5.65, 2.06, 48.4], [2.5, 0.08, 48.42], [1.22, 2.06, 46.67], [4.65, 0.08, 46.67], [3.5, 2.06, 44.95], [0.07, 0.08, 44.95], [5.79, 2.06, 43.23], [2.36, 0.08, 43.23], [1.22, 2.06, 41.51], [4.65, 0.08, 41.51], [3.5, 2.06, 39.79], [0.07, 0.08, 39.79], [5.79, 2.06, 38.07], [2.36, 0.08, 38.07], [1.22, 2.06, 36.35], [4.65, 0.08, 36.35], [3.48, 2.13, 34.63], [0.09, 0.08, 34.64], [5.84, 2.13, 33.08], [2.43, 0.12, 32.98], [0.9, 9.67, 31.06], [4.35, 0.4, 31.01], [6.8, 0.04, 29.98], [6.13, 6.05, 53.5], [1.15, 6.02, 51.77], [5.05, 4.06, 51.95], [3.45, 6.03, 50.47], [0.1, 4.05, 49.85], [5.65, 6.03, 48.4], [2.5, 4.04, 48.42], [1.22, 6.03, 46.67], [4.65, 4.04, 46.67], [3.5, 6.03, 44.95], [0.07, 4.04, 44.95], [5.79, 6.03, 43.23], [2.36, 4.04, 43.23], [1.22, 6.03, 41.51], [4.65, 4.04, 41.51], [3.5, 6.03, 39.79], [0.07, 4.04, 39.79], [5.79, 6.03, 38.07], [2.36, 4.04, 38.07], [1.22, 6.03, 36.35], [4.65, 4.04, 36.35], [3.49, 6.02, 34.63], [0.12, 4.13, 34.6], [5.64, 6.04, 32.83], [2.37, 4.15, 32.72], [1.55, 1.94, 31.03], [4.44, 3.36, 31.06], [3.4, 2.1, 28.92]], "largest_force_eV_per_A": 0.066}, "notes_on_the_results": {"warnings": ["AgBr's bare levels, and so the dipole, are those of its partly filled plane, and may be far from a real surface's. So may the line-up, where the crystals hardly bond.", "The joined cell has rearranged, moving an atom of Br in AgBr by 4.1 Å, and another search could end elsewhere.", "Alone, the slab of AgBr has rearranged, moving an atom of Br by 2.8 Å. Its bare levels are that slab's, and the work is measured against it."]}, "run_times": ["structure search with the learned potential PET-MAD and D3 (162 atoms): 250 s on 16 vCPUs (Intel Xeon).", "r²SCAN+rVV10 potentials and edges of a bulk crystal in our DFT code, 2 runs (2 to 13 atoms): 5 to 12 s each on 16 vCPUs (AMD EPYC, Intel Xeon).", "HSE06 band edges of a bulk crystal in our DFT code, 2 runs (2 to 13 atoms): 5 to 12 s each on 16 vCPUs (AMD EPYC).", "r²SCAN+rVV10 relaxation of a slab in our DFT code, 5 runs (78 to 162 atoms): 67 to 1,783 s each on 16 vCPUs (Intel Xeon).", "r²SCAN+rVV10 single point of a slab in our DFT code, 5 runs (78 to 162 atoms): 62 to 414 s each on 16 vCPUs (Intel Xeon)."]}